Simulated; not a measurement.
{"film": "amorphous Ga–Zn oxide (Ga:Zn = 5:1)", "defect": "one added O", "method": "Plane-wave PAW DFT in our DFT code, at the one k-point (¼, ¼, ¼) and at the film's own fixed lattice. r²SCAN found the structures, with the middle of a smooth cutoff at 330 eV in the searches and then at 540 eV. HSE06, DD-PBE0 and HISS are single points at those structures, at 510 eV. DD-PBE0 has 1/ε∞ = 0.309 of exact exchange, by the film's calculated ε∞, and HISS is a double range-separated hybrid. An even number of electrons was relaxed without spin, and then tested for a lower magnetic state in r²SCAN, but in the hybrids only at a peroxide's saddles with a narrow gap. \"HSE06, relaxed\" is no single point, but has each structure converged again in HSE06. At each charge DFT relaxed starting structures about the site. Where a first round of those gave a form of the wanted sort, with an even number of electrons, a learned potential proposed more. The lowest form of that sort was taken, which needn't be the lowest in the cell. Where hops were searched, it then settled, step by step, into any lower minimum that it reaches with its charge kept, either over less than 0.2 eV or, if that minimum is no hop away, by a way no higher than its lowest hop. The film wasn't annealed about it. At −2 the added O is an oxide ion like the rest, and is taken to be the one that is left over when all O are matched to the perfect film's sites by the least movement. At 0 two O are bonded, as a peroxide. The first starts lay within about 3.5 Å of the chosen O, and were followed wherever they relaxed to. The charge −1, which has one hole within 4.2 Å of the added O, was searched from their forms. A single hole counts as trapped if two atoms have at least 0.45 of its spin in r²SCAN, by Hirshfeld's moments. r²SCAN tends to spread a hole, and to distort the film too little about it. It may find none where a hybrid would, and the hybrids' single points may bind one too weakly. That, or a missed form, would make the correlation energy U too low. So a hole was also relaxed in HSE06 directly, with the metals pushed back from one O near the defect, and the spin set there. It began from r²SCAN's lowest minimum, or from the form with no hole, and r²SCAN's starts may include its result. In \"HSE06, relaxed\", levels and comparisons between sites take the lower of the two forms, unless that hole went over 4.2 Å away. Where it's over 0.1 eV the lower, those comparisons leave out the other methods' values that involve this charge, as a film's means always do. They leave out those values in every method where HSE06's hole didn't stay at the defect, and r²SCAN's lies over 0.2 eV above one that spread or went elsewhere. A hop moves the defect by over 1.5 Å, or changes which anions are bonded to each other. It keeps its charge all the way, and in r²SCAN has a barrier back of at least 0.15 eV. Ways on which the charge leaves for a band weren't aimed at, and don't count. An oxide ion often moves by pushing on the next, so any O within 3 Å of it may make that move. But where the spare's own place moves no more than 1.5 Å, it's called a rearrangement, and isn't ranked among the ion's hops. A peroxide's paths were searched without spin, so a lower one on which its two holes part would be missed. A hop's barrier is r²SCAN's highest saddle over the start, with no zero-point energy or correction for images. Where it has several, those within 0.1 eV of that one were tested too, and some lower ones, as where its prefactor is large. So was every saddle at which a peroxide's bond is over 1.6 Å long, or shared with a third O, as the hybrids raise those. Its rate adds the waiting time over any of them that lengthens the wait by a quarter or more in some method. An untested one may still be the slowest. A rate is along that one way, and counts no time in any minimum but the start. A hop's end may fall further. A single hop may be undone, so these aren't the activation energies of diffusion. Rates are from harmonic transition-state theory with quantum modes and no thermal expansion, times Skodje and Truhlar's tunnelling factor for a parabolic barrier. A prefactor is one saddle's rate divided by exp(−barrier/kT), so it includes the zero-point energy, which the barrier leaves out. Every method's rate has r²SCAN's prefactor, in which any other mode within 15 cm⁻¹ of zero counts as 15. A hop is a site's lowest of its sort in r²SCAN, even where the defect would sooner ionise. A site has no value where none of that sort was converged, and may have none where its search suggests a lower one, so those that have one needn't be typical. Nor has it one in a method in which the hop is shallow, with a filled level at its start or a counted saddle over the conduction edge or within 0.3 eV of it. Of a site's hops that end with the same sort of bonds among anions, only the lowest counts, and none does where a lower way was left unjoined. Two sites that lead to one form and hop count once. Each quantity is over the sites that have it in all the methods shown, if there are at least four, and a method that lacks over a fifth of its sites isn't shown. Any groups are by the metals about the defect's anion at the start.", "film's_making": "The film is modelled by 8 cubic, periodic and stoichiometric cells of 174 atoms, with no surface and no hydrogen of their own. A learned potential cooled each from a melt, at 10 K/ps from 1,900 to 700 K, at no pressure. r²SCAN relaxed the cells to zero pressure, though a cube keeps a shear stress of about 1 GPa, and aged them: it put a vacancy (neutral, and +2) or a proton at each O, or a hydride beside each metal atom, relaxed, undid that and relaxed again, and kept any form that was over 0.04 eV lower with no O–O or metal–metal bond. A wider search can still find lower ones. A sputtered or ALD film isn't made so, and its structure may differ.", "known_errors": {"hops": "At 14 sites of seven such defects in two compositions, r²SCAN's search was repeated with about twice the starts and paths. Two, of F and Cl in an O's place, found lower starts and hadn't ended. Of the others' 14 lowest barriers, eight stayed within 0.05 eV, and six fell, by 3 to 23%, so a lower hop is often missed. Converged again in cells four times as large, in r²SCAN at the lower cutoff, 13 barriers moved by 0.06 eV (root mean square; 4% of their mean), and one of them by about 20%. Another, which moves 26 atoms, didn't converge there. At the same structures, 94 r²SCAN barriers, none of them O₂'s, differed in VASP by 0.05 eV (root mean square; 4% of their mean), and the oxide ion's by 9%. Against the RPA at the same structures, 131 barriers of F, Cl, N₂ and the oxide ion differed by 8% in r²SCAN, 4% in HSE06, 5% in DD-PBE0 and 14% in HISS (root mean squares, over their mean of 1.3 eV). But 31 of a peroxide were on average 5% under the RPA's in r²SCAN, and 28% over it in HSE06, 33% in DD-PBE0 and 55% in HISS. These defects' prefactors weren't tested, and nor was the harmonic approximation."}, "lab_check": {"hops": "We know of no measured barrier or rate that is surely this defect's, so these values are unchecked."}, "density_g/cm³": 5.2, "sites": "16 in 8 cells, each an O that was chosen at random, apart from its cell's others", "of_which_are_in_a_lower_form_of_their_cell,_to_which_the_defect_led,_and_needn't_be_typical": 1, "sites_at_which_a_hop_was_found,_by_charge": {"−2": 16, "0": 16}, "the barrier of the lowest hop found at charge −2 (the spare oxide ion moves on), in eV": {"sites": 12, "mean": {"r²SCAN": 0.96, "HSE06": 1.0, "DD-PBE0": 1.04, "HISS": 1.11, "HSE06, relaxed": 1.01}, "standard_deviation": {"r²SCAN": 0.24, "HSE06": 0.31, "DD-PBE0": 0.37, "HISS": 0.46, "HSE06, relaxed": 0.31}, "least": {"r²SCAN": 0.67, "HSE06": 0.65, "DD-PBE0": 0.6, "HISS": 0.5, "HSE06, relaxed": 0.68}, "most": {"r²SCAN": 1.52, "HSE06": 1.7, "DD-PBE0": 1.84, "HISS": 2.08, "HSE06, relaxed": 1.7}, "HSE06's_mean_by_the_metals": {"Ga2Zn": "0.97 at 5 sites", "Ga3": "1.02 at 5 sites"}}, "log10 of the rate per second of the lowest hop found at charge −2 (the spare oxide ion moves on), at 100 °C": {"sites": 12, "mean": {"r²SCAN": 0.3, "HSE06": -0.2, "DD-PBE0": -0.7, "HISS": -1.7, "HSE06, relaxed": -0.2}, "standard_deviation": {"r²SCAN": 3.1, "HSE06": 3.8, "DD-PBE0": 4.4, "HISS": 5.5, "HSE06, relaxed": 3.8}}, "log10 of the rate per second of the lowest hop found at charge −2 (the spare oxide ion moves on), at 250 °C": {"sites": 12, "mean": {"r²SCAN": 4.0, "HSE06": 3.7, "DD-PBE0": 3.3, "HISS": 2.5, "HSE06, relaxed": 3.6}, "standard_deviation": {"r²SCAN": 2.3, "HSE06": 2.7, "DD-PBE0": 3.2, "HISS": 3.9, "HSE06, relaxed": 2.7}}, "log10 of the rate per second of the lowest hop found at charge −2 (the spare oxide ion moves on), at 400 °C": {"sites": 12, "mean": {"r²SCAN": 6.1, "HSE06": 5.8, "DD-PBE0": 5.5, "HISS": 4.9, "HSE06, relaxed": 5.7}, "standard_deviation": {"r²SCAN": 1.9, "HSE06": 2.2, "DD-PBE0": 2.5, "HISS": 3.0, "HSE06, relaxed": 2.2}}, "the barrier of the lowest hop found at charge 0 (the O–O bond passes to another pair of O), in eV": {"sites": 16, "mean": {"r²SCAN": 1.03, "HSE06": 1.4, "DD-PBE0": 1.53, "HISS": 1.74, "HSE06, relaxed": 1.4}, "standard_deviation": {"r²SCAN": 0.21, "HSE06": 0.23, "DD-PBE0": 0.25, "HISS": 0.3, "HSE06, relaxed": 0.22}, "least": {"r²SCAN": 0.73, "HSE06": 1.12, "DD-PBE0": 1.2, "HSE06, relaxed": 1.11}, "most": {"r²SCAN": 1.5, "HSE06": 1.86, "DD-PBE0": 1.98, "HISS": 2.31, "HSE06, relaxed": 1.85}, "note": "At 16 of them, in some method and with electrons at the conduction edge, the defect may sooner change its charge."}, "log10 of the rate per second of the lowest hop found at charge 0 (the O–O bond passes to another pair of O), at 100 °C": {"sites": 16, "mean": {"r²SCAN": -0.5, "HSE06": -5.7, "DD-PBE0": -7.5, "HISS": -10.6, "HSE06, relaxed": -5.7}, "standard_deviation": {"r²SCAN": 2.7, "HSE06": 2.7, "DD-PBE0": 2.8, "HISS": 3.1, "HSE06, relaxed": 2.6}}, "log10 of the rate per second of the lowest hop found at charge 0 (the O–O bond passes to another pair of O), at 250 °C": {"sites": 16, "mean": {"r²SCAN": 3.4, "HSE06": -0.3, "DD-PBE0": -1.6, "HISS": -3.8, "HSE06, relaxed": -0.3}, "standard_deviation": {"r²SCAN": 1.9, "HSE06": 1.9, "DD-PBE0": 1.9, "HISS": 2.1, "HSE06, relaxed": 1.8}}, "log10 of the rate per second of the lowest hop found at charge 0 (the O–O bond passes to another pair of O), at 400 °C": {"sites": 16, "mean": {"r²SCAN": 5.6, "HSE06": 2.7, "DD-PBE0": 1.7, "HISS": 0.0, "HSE06, relaxed": 2.7}, "standard_deviation": {"r²SCAN": 1.5, "HSE06": 1.4, "DD-PBE0": 1.5, "HISS": 1.6, "HSE06, relaxed": 1.4}}}